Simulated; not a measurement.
{"formula": "Y4Ni4Ga", "space_group": "C2/m", "property": "orbital make-up of the electronic states", "method": {"name": "r²SCAN, with Löwdin's projections of the states", "program": "our DFT code", "known_error": "In our tests on 61 crystals, our DFT code and VASP agreed within 0.05 eV on a centre and 1 point on a share nine times in ten, but another choice of orbitals often changes a share by 10 to 60% of itself, and typically moves a centre by 0.1 eV, or by 0.3 for an early metal's d and 0.7 for a metal's p."}, "notes": ["Our DFT code projects the states on free atoms' orbitals, made orthogonal by Löwdin's method, and our own script averages over energy, so counts and shares are approximate.", "A shell's centre is the mean energy of the middle 80% of its filled states, over all its element's atoms, and its marks are the means around their 10% and 90% points. Its count includes its share of the bonds, so a formally empty shell has one too.", "Energies are from the Fermi level, and states are counted down to −12 eV, or −17 for Y 4d, Ga 4s and Ga 4p. A shell may have gaps between its marks, so its centre is a mean and needn't be a level. Weight in a distant band can pull a mark far out, and the centre too.", "Densities of states are of both spins, and are converged to about 5%, except beside narrow peaks and in dips. Those at the Fermi level are averaged over about 0.1 eV, so beside a steep edge they take in its tail.", "The rest of the states lies in shells that aren't named, such as most elements' outer s, or in no orbital, as between the atoms. Most metals' empty p shells aren't projected on, so their neighbours' counts and shares take in part of that weight.", "The d shell of Y is wide enough to take in part of the neighbours' states, so its weight in the filled states and at the Fermi level can be too high."], "structure": {"cell": {"a": 9.898, "b": 4.023, "c": 9.144, "beta": 108.34}, "sites": [["Y", "4i", 0.1076, 0, 0.3815], ["Y", "4i", 0.2392, 0, 0.8405], ["Ni", "4i", 0.4029, 0, 0.3784], ["Ni", "4i", 0.4633, 0, 0.1349], ["Ga", "2a", 0, 0, 0]], "relaxed_in": "r²SCAN", "starting_structure": "a guess, made by putting other elements into another crystal's structure, and relaxing or resizing it with learned potentials"}, "values": {"filled_shells": {"Y 4d": {"electrons_per_atom": 2.1, "centre_eV": -2.04, "lower_mark_eV": -4.1, "upper_mark_eV": -0.3}, "Ni 3d": {"electrons_per_atom": 8.9, "centre_eV": -1.96, "lower_mark_eV": -2.8, "upper_mark_eV": -1.0}, "Ga 4s": {"electrons_per_atom": 1.2, "centre_eV": -6.98, "lower_mark_eV": -8.1, "upper_mark_eV": -3.0}, "Ga 4p": {"electrons_per_atom": 2.6, "centre_eV": -2.69, "lower_mark_eV": -4.8, "upper_mark_eV": -0.3}}, "states_at_the_fermi_level_per_eV_per_atom": 0.72, "mean_states_per_eV_per_atom_in_ranges_from_the_fermi_level": {"−1.5 to 0 eV": 0.99, "−0.3 to 0 eV": 0.77, "0 to 0.3 eV": 0.8, "0 to 1.5 eV": 0.88}, "shares_at_the_fermi_level_percent": {"Y 4d": 46, "Ni 3d": 28, "Ga 4p": 11, "the rest": 14}, "states_at_the_fermi_level_per_eV_per_atom_of_its_element": {"Y 4d": 0.75, "Ni 3d": 0.46, "Ga 4s": 0.02, "Ga 4p": 0.72}}, "ground_state": {"method": "r²SCAN", "program": "our DFT code", "energy_above_hull_meV_per_atom": 13, "magnetic_order": "none"}, "notes_on_the_results": {"notes": ["Within 1.5 eV of the Fermi level the density of states, per eV and atom and averaged over about 0.1 eV, is highest (2.10) at the lower end of that range. Within 1.5 eV of the Fermi level it is lowest (0.62) at −0.75 eV."]}, "run_times": {"this_property": ["Our DFT code, r²SCAN single point with density of states (9 atoms, 400 k-points, 2,592-point k-mesh for the density of states): 42 s on 16 vCPUs (AMD EPYC)."]}}